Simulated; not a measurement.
{"title": "Ca dissolved in TaB₂", "series": ["Ca in conducting borides, oxides and phosphides, on a metal's site", "Guests in TaB₂, on the Ta site"], "method": "Plane-wave PAW DFT in our DFT code, in a neutral periodic cell of the ideal crystal, of fixed size, at 0 K, with no zero-point energy or spin–orbit coupling. The learned potentials PET-MAD-S 1.6 and PET-OMat-S 1.0 proposed starting structures, and give none of the values. r²SCAN relaxed them with quicker settings: a 2×2×2 k-mesh, a smearing of 0.2 eV, coarser grids, larger cores for a host's late metals, and plane waves that fade out around 390 eV. r²SCAN's energies are single points at those structures, on a 6×6×5 mesh (interpolated from a coarser one) with that cutoff at 390 eV and a search for lower electronic and magnetic states, and are extrapolated from a smearing of 0.1 eV to none. PBEsol, RPBE and optB86b-vdW gave single points on the coarse mesh, with spin only where r²SCAN has moments and with those structures stretched to each one's own lattice, and take r²SCAN's correction for the mesh. Tantalum has 13 valence electrons.", "definitions": "A solution energy is that of putting one guest atom in the crystal, and is positive where that costs energy. The guest comes from face-centred cubic Ca. A removed host atom joins its own pure element (body-centred cubic Ta; α-rhombohedral B), so energies for different sites aren't for one equilibrium. A relaxation volume is by how much the defect would swell the crystal at a fixed shape (which the bulk modulus also assumes), from the cell's pressure. The strain energy is roughly what that swelling would take off the solution energy, and hasn't been taken off.", "known_errors": "These solution energies haven't been checked against measurements. In tests, a final mesh 1.6 times as dense moved 9 solution energies by 0.03 eV on average (0.9% of their size, and 0.06 eV at most). Cells of twice the size moved 15 solution energies by 0.05 eV on average (1.4% of their size, and 0.19 eV at most). VASP in our DFT code's place moved 9 solution energies by 0.01 eV on average (0.3% of their size, and 0.03 eV at most).", "host": {"name": "TaB₂", "structure": "AlB₂ type", "space_group": "P6/mmm (191)", "r²SCAN lattice constants, Å": [3.09, 3.09, 3.304], "r²SCAN bulk modulus, GPa": 315, "supercell": "192 sites, at least 12.36 Å from their images", "formation energy, eV per atom": {"r²SCAN": -0.68, "PBEsol": -0.71, "RPBE": -0.63, "optB86b-vdW": -0.66}, "r²SCAN mean Bader charges, e": {"Ta": 1.53, "B": -0.76}}, "sites": {"on the Ta site": {"solution energy, eV": {"against pure Ta": {"r²SCAN": 0.29, "PBEsol": 0.34, "RPBE": 0.49, "optB86b-vdW": 0.05}}, "agreement": "r²SCAN, PBEsol, RPBE and optB86b-vdW put it from 0.05 to 0.49 eV, a spread of 152% of r²SCAN's value.", "in r²SCAN": {"guest's nearest atoms' distances, Å": {"B": [2.46, 2.46, 2.46, 2.46, 2.46, 2.46, 2.46, 2.46, 2.46, 2.46, 2.46, 2.46], "Ta": [3.1, 3.1, 3.1, 3.1, 3.11, 3.11]}, "guest's Bader charge, e": 1.13, "guest's Bader volume, Å³": 9.3, "guest's moment, μB": 0.0, "relaxation volume, Å³": 4.2, "those distances in the perfect crystal, Å": {"B": [2.43, 2.43, 2.43, 2.43, 2.43, 2.43, 2.43, 2.43, 2.43, 2.43, 2.43, 2.43], "Ta": [3.09, 3.09, 3.09, 3.09, 3.09, 3.09]}, "guest's distance from the site, Å": 0.0, "largest move of a host atom, Å": 0.03, "strain energy of the fixed cell, eV": 0.01, "atoms around the guest (x y z from it, Å)": "B -1.56 0.90 -1.68; B 1.56 0.90 1.68; B 1.56 0.90 -1.68; B -1.56 -0.90 -1.68; B 0.00 1.80 1.68; B -1.56 -0.90 1.68; B 1.56 -0.90 -1.68; B -1.56 0.90 1.68; B 0.00 1.80 -1.68; B 1.56 -0.90 1.68; B 0.00 -1.80 -1.68; B 0.00 -1.80 1.68; Ta 3.10 0.00 0.00; Ta -3.10 0.00 0.00; Ta -1.56 -2.69 0.00; Ta -1.55 2.69 0.00; Ta 1.56 -2.69 0.00; Ta 1.56 2.69 0.00; Ta 0.00 0.00 3.33; Ta 0.00 0.00 -3.33"}}}, "notes_on_the_results": {"doubts": ["In r²SCAN this ideal crystal would gain by forming vacancies at any chemical potentials, so a real one probably differs from it, and nothing is given for an equilibrium."]}, "run_times": ["r²SCAN relaxation of the perfect supercell, in our DFT code (192 atoms): 106 s on 16 vCPUs (AMD EPYC).", "r²SCAN single points at the full cutoff, on the fine mesh with a search for lower electronic states, and on the coarse mesh, in our DFT code (192 atoms): 793 s on 16 vCPUs (AMD EPYC).", "single points in PBEsol, RPBE, optB86b-vdW, in our DFT code (192 atoms): 202 s on 8 vCPUs (AMD EPYC).", "relaxations of a reference crystal or molecule in each functional, in our DFT code, 8 runs (1 to 36 atoms): 5 to 49 s each on 8 vCPUs (AMD EPYC, Intel Xeon 6975P-C).", "a search for single sites' forms with the learned potential PET-OMat-S 1.0, which only proposes structures (192 atoms): 76 s on 4 vCPUs (Intel Xeon).", "r²SCAN relaxations of one site, in our DFT code (192 atoms): 141 s on 8 vCPUs (AMD EPYC 9755).", "r²SCAN single points at the full cutoff, on the fine mesh with a search for lower electronic states, and on the coarse mesh, in our DFT code (192 atoms): 39 s on one H100.", "single points in PBEsol, RPBE, optB86b-vdW, in our DFT code (192 atoms): 12 s on one H100."]}